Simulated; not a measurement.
{"material": "F-43m AlP(100) on Aem2 Bi₂TeO₅(100)", "family": "junctions of semiconductors and insulators", "design": {"substrate": "Bi2TeO5", "film": "AlP", "fit": 1}, "method": "One abrupt interface between two stoichiometric slabs in vacuum, at 0 K, with the film strained to the substrate. Indices are on the axes of each space group's standard setting. Each crystal was relaxed beforehand in r²SCAN+rVV10 in VASP. The learned potential PET-MAD ranked its faces and endings, and with D3 chose the arrangement, and but for magnetic metals and some other magnets set the film's thinning and inner displacements and each slab's far face, which DFT holds as they are. r²SCAN+rVV10 in our DFT code (PAW, 480 eV, dipole correction) relaxed up to 6 Å on each side of the interface, and the same atoms of each slab alone, for up to three pairs of endings. The values are those of the pair with the highest work of separation less the cost of its two cuts, which is the potential's less what the bare slabs gain in DFT. Band edges are those of the unstrained bulk crystals in HSE06, plus any spin–orbit shift from r²SCAN in VASP, lined up by the atoms' potentials in each slab's middle, and followed to the interface along any field there.", "check_against_measurements": {"summary": "The valence offsets were compared with published measurements on 103 pairs, whatever face was measured, and the conduction offsets on 40, many of them derived from measured gaps. They were 0.91 and 0.93 eV off (root mean square). Half of the valence offsets were within 0.38 eV, but 19 missed by over 1 eV, and the worst by 3.9 eV. Sorted afterwards, those with a face that is said to be made neutral by a partly filled plane, or with a warning of a field, did no better than predicting no change, and those with a gap of over 6 eV were about 1.2 eV off. The work and the dipole are unchecked. About a fifth of the library was added after this comparison: most of its magnets, ordered alloys and semimetals, every crystal of over 24 atoms, and those with Pr, Nd or a noble gas.", "properties": {"valence offset": {"bar": "missed, with a mean error in a change of 0.92 eV, against a bar of 0.35 and 1.76 for predicting no change", "least_change_taken_as_resolved": "0.95 eV"}, "conduction offset": {"bar": "missed, with a mean error in a change of 0.70 eV, against a bar of 0.35 and 1.42 for predicting no change", "least_change_taken_as_resolved": "0.95 eV"}}}, "known_limit": "Our DFT code often warns that a k-mesh, which is shifted off Γ, lacks the crystal's symmetry. For 107 bulk crystals with that warning, the HSE06 gaps were within 0.1 eV of VASP's. Its effect on the slabs is untested.", "warnings": ["Only those faces of Bi₂TeO₅ that have small cells were tried, so it may have one of lower energy.", "Nothing tests how far the two crystals would react in time, or whether this interface could be grown. Other faces, endings or oxygen contents can give very different values."], "caution": "Some of these results are doubtful; see the notes after them.", "substrate": {"formula": "Bi2TeO5", "space_group": "Aem2", "lattice_lengths_A": [11.521, 16.439, 5.494], "face": "(100)", "cells_in_the_ending": 1, "outer_planes_before_relaxing": "O₂, BiTe₂ at 0.7 Å, O₂ at 1.6 Å, O₂ at 2.3 Å", "on_the_relaxed_bare_face": "each element's outermost atom lies at a depth of 0.0 Å for O, 0.6 Å for Bi and 0.7 Å for Te", "hse06_gap_eV": 3.09, "r2scan_rvv10_gap_without_spin_orbit_coupling_eV": 2.47, "spin_orbit_coupling_included": true, "bare_ionisation_energy_eV": 6.16, "bare_electron_affinity_eV": 3.07}, "film": {"formula": "AlP", "space_group": "F-43m", "lattice_lengths_A": [5.464, 5.464, 5.464], "face": "(100)", "cells_in_the_ending": 2, "outer_planes_before_relaxing": "Al, P₂ at 1.4 Å, Al₂ at 2.7 Å", "on_the_relaxed_bare_face": "each element's outermost atom lies at a depth of 0.0 Å for Al and 0.0 Å for P", "note": "The lattice lengths are the unstrained crystal's, and the bare levels the strained film's.", "hse06_gap_eV": 2.27, "r2scan_rvv10_gap_without_spin_orbit_coupling_eV": 1.86, "spin_orbit_coupling_included": false, "bare_ionisation_energy_eV": 6.16, "bare_electron_affinity_eV": 3.89}, "fit": "6 cells of AlP(100) on 2 of Bi₂TeO₅(100), with [010] along [001], in 90.3 Å² and 212 atoms; the film is strained by +0.6% and +0.3% in the plane and −0.4% along its normal", "values": {"valence_offset_eV": 1.91, "conduction_offset_eV": 1.09, "work_of_separation_J_per_m2": 1.24, "shortest_distance_across_A": 1.79, "interface_dipole_eV": 1.91, "alignment": "staggered (type II), with the lower conduction edge in Bi₂TeO₅ and the higher valence edge in AlP"}, "standard_errors": {}, "definitions": {"valence_offset_eV": "The film's valence edge less the substrate's.", "conduction_offset_eV": "The film's conduction edge less the substrate's.", "work_of_separation_J_per_m2": "The energy to part the interface into two relaxed slabs, with the film still strained.", "shortest_distance_across_A": "The shortest distance between an atom of the substrate and one of the film.", "interface_dipole_eV": "How far joining raises the film's levels against the substrate's, from where a common vacuum level puts them."}, "search": ["the learned potential PET-MAD, with D3's dispersion, relaxed 32 placings of 2 pairs of endings, and has a work of separation of 1.28 J/m² for this one", "Bi₂TeO₅ ends, before relaxing and in one cell of its face, in O₂, BiTe₂ at 0.7 Å, O₂ at 1.6 Å, O₂ at 2.3 Å", "AlP(100) is made neutral by a partly filled outer plane, and ends, before relaxing and in 2 cells of its face, in Al, P₂ at 1.4 Å, Al₂ at 2.7 Å"], "other_endings": ["in the same DFT with AlP ending in P, Al₂ at 1.4 Å, P₂ at 2.7 Å, which ranks 0.73 J/m² behind: valence offset +0.91 eV, conduction offset +0.09 eV, dipole +2.13 eV and work of separation 0.81 J/m², with a bare ionisation energy of 7.38 eV for AlP and P–O nearest across (its joined cell's furthest atom, of O, moved 1.87 Å; less sure, for next to no gap in the joined cell, states deep in a bare slab's gap and a rearranged joined cell)"], "bonding": "shortest distance across 1.79 Å (Al–O, the film's atom first); contacts within 1.17 times their covalent radii and 0.7 Å of both atoms' shortest: Al–O 5.5 per nm² at 1.79–1.86 Å", "structure": {"cell_A": [[5.494, 0.0, 0.0], [0.0, 16.439, 0.0], [0.0, 0.0, 53.76]], "symbols": "O O Bi Te Te O O O O O Bi Bi Bi O O O O O O Bi Bi Bi O O O O O Te Te Bi O O O O Bi Te Te O O O O O Bi Bi Bi O O O O O O Bi Bi Bi O O O O O Te Te Bi O O O O Bi Te Te O O O O O Bi Bi Bi O O O O O O Bi Bi Bi O O O O O Te Te Bi O O O O Bi Te Te O O O O O Bi Bi Bi O O O O O O Bi Bi Bi O O O O O Te Te Bi O O Al P P Al Al P P Al Al P P Al Al P P Al Al P P Al Al P P Al Al P P Al Al P P Al Al P P Al Al P P Al Al P P Al Al P P Al Al P P Al Al P P Al Al P P Al Al P P Al Al P P Al Al P P Al Al P P Al Al P P Al Al P P Al", "substrate_atoms": 128, "positions_from_the_learned_potential_A": [[1.61, 5.81, 6.92], [1.6, 2.39, 6.92], [0.24, 4.11, 7.5], [2.98, 6.9, 7.61], [2.97, 1.32, 7.61], [4.08, 5.64, 8.46], [4.06, 2.6, 8.46], [2.12, 7.55, 9.14], [2.12, 0.67, 9.15], [0.9, 4.1, 9.44], [2.83, 4.11, 10.48], [0.23, 6.83, 10.6], [0.23, 1.39, 10.6], [1.77, 5.58, 11.65], [1.77, 2.64, 11.65], [4.1, 0.0, 11.86], [1.35, 0.0, 11.86], [4.52, 2.64, 12.07], [4.52, 5.58, 12.07], [2.98, 1.4, 13.13], [2.98, 6.82, 13.13], [0.08, 4.11, 13.25], [3.63, 4.11, 14.27], [4.87, 0.73, 14.6], [4.87, 7.49, 14.6], [1.32, 2.61, 15.28], [1.32, 5.61, 15.28], [0.28, 1.31, 16.12], [0.28, 6.91, 16.12], [2.9, 4.11, 16.2], [4.43, 2.39, 16.87], [4.43, 5.83, 16.87], [1.68, 5.83, 18.38], [1.68, 2.39, 18.38], [0.16, 4.11, 19.05], [3.03, 6.91, 19.13], [3.03, 1.31, 19.13], [4.07, 5.61, 19.97], [4.07, 2.61, 19.97], [2.13, 7.49, 20.65], [2.13, 0.73, 20.65], [0.89, 4.11, 20.98], [2.83, 4.11, 22.0], [0.23, 6.82, 22.12], [0.23, 1.4, 22.12], [1.77, 5.58, 23.18], [1.77, 2.64, 23.18], [4.1, 0.0, 23.39], [1.35, 0.0, 23.39], [4.47, 2.7, 23.54], [4.53, 5.57, 23.63], [2.95, 1.41, 24.56], [2.95, 6.8, 24.61], [5.43, 4.04, 24.88], [3.49, 4.04, 25.84], [0.13, 1.68, 25.89], [4.83, 7.43, 26.36], [0.69, 3.24, 28.14], [1.65, 5.98, 26.89], [1.02, 1.42, 27.52], [0.36, 7.01, 27.88], [2.91, 4.4, 27.85], [5.19, 0.22, 28.2], [4.81, 5.46, 28.43], [4.36, 14.03, 6.92], [4.35, 10.61, 6.92], [2.99, 12.33, 7.5], [0.23, 15.12, 7.61], [0.23, 9.54, 7.61], [1.33, 13.85, 8.46], [1.32, 10.82, 8.46], [4.87, 15.77, 9.14], [4.87, 8.89, 9.15], [3.64, 12.32, 9.44], [0.09, 12.33, 10.48], [2.98, 15.05, 10.6], [2.98, 9.61, 10.6], [4.52, 13.8, 11.65], [4.52, 10.86, 11.65], [1.35, 8.22, 11.86], [4.1, 8.22, 11.86], [1.77, 10.86, 12.07], [1.77, 13.8, 12.07], [0.23, 9.62, 13.13], [0.23, 15.04, 13.13], [2.83, 12.33, 13.25], [0.89, 12.33, 14.27], [2.13, 8.95, 14.6], [2.13, 15.7, 14.6], [4.07, 10.83, 15.28], [4.07, 13.83, 15.28], [3.03, 9.53, 16.12], [3.03, 15.13, 16.12], [0.16, 12.33, 16.2], [1.68, 10.61, 16.87], [1.68, 14.05, 16.87], [4.43, 14.05, 18.38], [4.43, 10.61, 18.38], [2.9, 12.33, 19.05], [0.28, 15.13, 19.13], [0.28, 9.53, 19.13], [1.32, 13.83, 19.97], [1.32, 10.83, 19.97], [4.87, 15.7, 20.65], [4.87, 8.95, 20.65], [3.63, 12.33, 20.98], [0.08, 12.33, 22.0], [2.98, 15.04, 22.12], [2.98, 9.62, 22.12], [4.52, 13.8, 23.18], [4.52, 10.86, 23.18], [1.35, 8.22, 23.39], [4.1, 8.22, 23.39], [1.68, 10.91, 23.57], [1.77, 13.82, 23.67], [0.2, 9.6, 24.59], [0.24, 15.01, 24.63], [2.7, 12.28, 24.88], [0.8, 12.43, 25.9], [2.39, 9.16, 25.71], [2.28, 15.71, 26.11], [3.69, 11.03, 27.22], [3.91, 13.72, 26.9], [2.99, 9.32, 27.47], [2.98, 15.14, 27.77], [5.47, 12.43, 27.84], [1.17, 9.72, 28.12], [1.27, 14.36, 28.34], [0.3, 7.25, 46.81], [4.26, 3.32, 46.84], [1.85, 5.72, 46.84], [3.06, 7.26, 45.44], [0.31, 4.52, 45.44], [1.67, 3.13, 44.05], [4.44, 5.9, 44.05], [0.31, 1.77, 42.68], [3.06, 4.51, 42.71], [4.43, 3.14, 41.33], [1.68, 5.88, 41.33], [3.06, 1.77, 39.97], [0.31, 4.51, 39.97], [1.68, 3.14, 38.61], [4.43, 5.88, 38.61], [0.31, 7.25, 37.25], [3.06, 4.51, 37.25], [4.43, 3.14, 35.89], [1.68, 5.88, 35.89], [3.04, 1.77, 34.52], [0.29, 4.52, 34.53], [1.63, 3.13, 33.21], [4.42, 5.88, 33.16], [0.26, 1.75, 31.8], [3.03, 4.45, 31.85], [4.14, 2.91, 30.52], [1.71, 5.78, 30.4], [0.15, 4.27, 29.58], [0.3, 1.77, 46.81], [4.26, 14.28, 46.84], [1.85, 0.24, 46.84], [3.06, 1.78, 45.44], [0.31, 15.48, 45.44], [1.67, 14.09, 44.05], [4.44, 0.42, 44.05], [0.31, 12.73, 42.68], [3.06, 15.47, 42.71], [4.43, 14.1, 41.33], [1.68, 0.4, 41.33], [3.06, 12.73, 39.97], [0.31, 15.47, 39.97], [1.68, 14.1, 38.61], [4.43, 0.4, 38.61], [0.31, 1.77, 37.25], [3.06, 15.47, 37.25], [4.43, 14.1, 35.89], [1.68, 0.4, 35.89], [3.05, 12.74, 34.52], [0.31, 15.47, 34.54], [1.69, 14.14, 33.19], [4.43, 0.38, 33.2], [0.32, 12.77, 31.81], [3.06, 15.5, 31.79], [4.34, 14.05, 30.39], [1.79, 0.52, 30.48], [0.36, 15.51, 29.49], [0.3, 12.73, 46.81], [4.26, 8.8, 46.84], [1.85, 11.2, 46.84], [3.06, 12.74, 45.44], [0.31, 10.0, 45.44], [1.67, 8.61, 44.05], [4.44, 11.38, 44.05], [0.31, 7.25, 42.68], [3.06, 9.99, 42.71], [4.43, 8.62, 41.33], [1.68, 11.36, 41.33], [3.06, 7.25, 39.97], [0.31, 9.99, 39.97], [1.68, 8.62, 38.61], [4.43, 11.36, 38.61], [0.31, 12.73, 37.25], [3.06, 9.99, 37.25], [4.43, 8.62, 35.89], [1.68, 11.36, 35.89], [3.06, 7.25, 34.52], [0.33, 9.97, 34.52], [1.7, 8.6, 33.13], [4.47, 11.38, 33.2], [0.32, 7.2, 31.76], [3.11, 10.04, 31.82], [4.42, 8.59, 30.4], [1.92, 11.62, 30.52], [0.66, 9.93, 29.83]], "relaxed_positions_A": [[1.61, 5.81, 6.92], [1.6, 2.39, 6.92], [0.24, 4.11, 7.5], [2.98, 6.9, 7.61], [2.97, 1.32, 7.61], [4.08, 5.64, 8.46], [4.06, 2.6, 8.46], [2.12, 7.55, 9.14], [2.12, 0.67, 9.15], [0.9, 4.1, 9.44], [2.83, 4.11, 10.48], [0.23, 6.83, 10.6], [0.23, 1.39, 10.6], [1.77, 5.58, 11.65], [1.77, 2.64, 11.65], [4.1, 0.0, 11.86], [1.35, 0.0, 11.86], [4.52, 2.64, 12.07], [4.52, 5.58, 12.07], [2.98, 1.4, 13.13], [2.98, 6.82, 13.13], [0.08, 4.11, 13.25], [3.63, 4.11, 14.27], [4.87, 0.73, 14.6], [4.87, 7.49, 14.6], [1.32, 2.61, 15.28], [1.32, 5.61, 15.28], [0.28, 1.31, 16.12], [0.28, 6.91, 16.12], [2.9, 4.11, 16.2], [4.43, 2.39, 16.87], [4.43, 5.83, 16.87], [1.68, 5.83, 18.38], [1.68, 2.39, 18.38], [0.16, 4.11, 19.05], [3.03, 6.91, 19.13], [3.03, 1.31, 19.13], [4.07, 5.61, 19.97], [4.07, 2.61, 19.97], [2.13, 7.49, 20.65], [2.13, 0.73, 20.65], [0.89, 4.11, 20.98], [2.83, 4.11, 22.0], [0.23, 6.82, 22.12], [0.23, 1.4, 22.12], [1.77, 5.58, 23.18], [1.77, 2.64, 23.18], [4.1, 0.0, 23.39], [1.35, 0.0, 23.39], [4.47, 2.7, 23.51], [4.53, 5.57, 23.6], [2.96, 1.41, 24.56], [2.96, 6.8, 24.61], [5.44, 4.03, 24.88], [3.49, 4.12, 25.78], [0.11, 1.71, 25.86], [4.75, 7.56, 26.42], [0.65, 3.28, 28.09], [1.51, 5.95, 26.79], [1.0, 1.47, 27.51], [0.34, 7.05, 27.86], [2.86, 4.46, 27.8], [5.16, 0.25, 28.11], [4.75, 5.54, 28.39], [4.36, 14.03, 6.92], [4.35, 10.61, 6.92], [2.99, 12.33, 7.5], [0.23, 15.12, 7.61], [0.23, 9.54, 7.61], [1.33, 13.85, 8.46], [1.32, 10.82, 8.46], [4.87, 15.77, 9.14], [4.87, 8.89, 9.15], [3.64, 12.32, 9.44], [0.09, 12.33, 10.48], [2.98, 15.05, 10.6], [2.98, 9.61, 10.6], [4.52, 13.8, 11.65], [4.52, 10.86, 11.65], [1.35, 8.22, 11.86], [4.1, 8.22, 11.86], [1.77, 10.86, 12.07], [1.77, 13.8, 12.07], [0.23, 9.62, 13.13], [0.23, 15.04, 13.13], [2.83, 12.33, 13.25], [0.89, 12.33, 14.27], [2.13, 8.95, 14.6], [2.13, 15.7, 14.6], [4.07, 10.83, 15.28], [4.07, 13.83, 15.28], [3.03, 9.53, 16.12], [3.03, 15.13, 16.12], [0.16, 12.33, 16.2], [1.68, 10.61, 16.87], [1.68, 14.05, 16.87], [4.43, 14.05, 18.38], [4.43, 10.61, 18.38], [2.9, 12.33, 19.05], [0.28, 15.13, 19.13], [0.28, 9.53, 19.13], [1.32, 13.83, 19.97], [1.32, 10.83, 19.97], [4.87, 15.7, 20.65], [4.87, 8.95, 20.65], [3.63, 12.33, 20.98], [0.08, 12.33, 22.0], [2.98, 15.04, 22.12], [2.98, 9.62, 22.12], [4.52, 13.8, 23.18], [4.52, 10.86, 23.18], [1.35, 8.22, 23.39], [4.1, 8.22, 23.39], [1.67, 10.92, 23.52], [1.77, 13.81, 23.64], [0.22, 9.61, 24.6], [0.27, 15.0, 24.65], [2.72, 12.27, 24.85], [0.79, 12.45, 25.84], [2.39, 9.21, 25.64], [2.25, 15.7, 26.03], [3.75, 10.94, 27.17], [3.87, 13.7, 26.84], [2.93, 9.29, 27.42], [2.96, 15.13, 27.71], [5.46, 12.43, 27.79], [1.14, 9.82, 28.03], [1.25, 14.39, 28.26], [0.27, 7.28, 46.76], [4.22, 3.35, 46.79], [1.82, 5.74, 46.79], [3.02, 7.28, 45.39], [0.28, 4.54, 45.39], [1.64, 3.16, 44.0], [4.41, 5.92, 44.01], [0.28, 1.8, 42.63], [3.03, 4.54, 42.66], [4.4, 3.16, 41.29], [1.65, 5.9, 41.29], [3.02, 1.79, 39.93], [0.28, 4.53, 39.93], [1.65, 3.16, 38.56], [4.4, 5.9, 38.56], [0.28, 7.27, 37.2], [3.02, 4.53, 37.2], [4.4, 3.16, 35.84], [1.65, 5.9, 35.84], [3.01, 1.8, 34.47], [0.26, 4.54, 34.49], [1.58, 3.15, 33.14], [4.39, 5.9, 33.1], [0.22, 1.78, 31.74], [3.01, 4.46, 31.79], [4.08, 2.91, 30.42], [1.69, 5.8, 30.32], [0.08, 4.31, 29.51], [0.27, 1.8, 46.76], [4.22, 14.31, 46.79], [1.82, 0.26, 46.79], [3.02, 1.8, 45.39], [0.28, 15.5, 45.39], [1.64, 14.12, 44.0], [4.41, 0.44, 44.01], [0.28, 12.76, 42.63], [3.03, 15.5, 42.66], [4.4, 14.12, 41.29], [1.65, 0.42, 41.29], [3.02, 12.75, 39.93], [0.28, 15.49, 39.93], [1.65, 14.12, 38.56], [4.4, 0.42, 38.56], [0.28, 1.79, 37.2], [3.02, 15.49, 37.2], [4.4, 14.12, 35.84], [1.65, 0.42, 35.84], [3.01, 12.77, 34.47], [0.28, 15.5, 34.49], [1.65, 14.17, 33.11], [4.39, 0.41, 33.14], [0.28, 12.8, 31.76], [3.03, 15.53, 31.72], [4.3, 14.07, 30.3], [1.75, 0.57, 30.39], [0.32, 15.54, 29.4], [0.27, 12.76, 46.76], [4.22, 8.83, 46.79], [1.82, 11.22, 46.79], [3.02, 12.76, 45.39], [0.28, 10.02, 45.39], [1.64, 8.64, 44.0], [4.41, 11.4, 44.01], [0.28, 7.28, 42.63], [3.03, 10.02, 42.66], [4.4, 8.64, 41.29], [1.65, 11.38, 41.29], [3.02, 7.27, 39.93], [0.28, 10.01, 39.93], [1.65, 8.64, 38.56], [4.4, 11.38, 38.56], [0.28, 12.75, 37.2], [3.02, 10.01, 37.2], [4.4, 8.64, 35.84], [1.65, 11.38, 35.84], [3.03, 7.27, 34.47], [0.3, 10.0, 34.47], [1.67, 8.62, 33.06], [4.43, 11.4, 33.14], [0.29, 7.21, 31.71], [3.07, 10.06, 31.76], [4.4, 8.6, 30.31], [1.89, 11.67, 30.45], [0.64, 9.96, 29.74]], "largest_force_eV_per_A": 0.028}, "notes_on_the_results": {"warnings": ["AlP's bare levels, and so the dipole, are those of its partly filled plane, and may be far from a real surface's. So may the line-up, where the crystals hardly bond.", "The joined cell has rearranged, moving an atom of O in Bi₂TeO₅ by 2.3 Å, and another search could end elsewhere.", "Alone, the slab of AlP has rearranged, moving an atom of Al by 1.3 Å. Its bare levels are that slab's, and the work is measured against it."]}, "run_times": ["structure search with the learned potential PET-MAD and D3 (212 atoms): 730 s on 16 vCPUs (AMD EPYC).", "r²SCAN+rVV10 potentials and edges of a bulk crystal in our DFT code, 2 runs (2 to 32 atoms): 11 to 12 s each on 16 vCPUs (AMD EPYC).", "HSE06 band edges of a bulk crystal in our DFT code (32 atoms): 25 s on 60 vCPUs (AMD EPYC).", "HSE06 band edges of a bulk crystal in our DFT code (2 atoms): 4 s on 16 vCPUs (AMD EPYC).", "r²SCAN+rVV10 relaxation of a slab in our DFT code, 5 runs (84 to 212 atoms): 54 to 1,681 s each on 16 vCPUs (AMD EPYC).", "r²SCAN+rVV10 single point of a slab in our DFT code, 5 runs (84 to 212 atoms): 23 to 681 s each on 16 vCPUs (AMD EPYC, Intel Xeon)."]}